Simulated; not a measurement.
{"formula": "FrLi3I4", "space_group": "Pm", "property": "orbital make-up of the electronic states", "method": {"name": "r²SCAN+rVV10, with Löwdin's projections of the states", "program": "our DFT code", "known_error": "In our tests on 61 crystals, our DFT code and VASP agreed within 0.05 eV on a centre and 1 point on a share nine times in ten, but another choice of orbitals often changes a share by 10 to 60% of itself, and typically moves a centre by 0.1 eV, or by 0.3 for an early metal's d and 0.7 for a metal's p."}, "notes": ["Our DFT code projects the states on free atoms' orbitals, made orthogonal by Löwdin's method, and our own script averages over energy, so counts and shares are approximate.", "A shell's centre is the mean energy of the middle 80% of its filled states, over all its element's atoms, and its marks are the means around their 10% and 90% points. Its count includes its share of the bonds, so a formally empty shell has one too.", "Energies are from the valence-band top, and states are counted down to −17 eV. A shell may have gaps between its marks, so its centre is a mean and needn't be a level. Weight in a distant band can pull a mark far out, and the centre too.", "The shares of the highest filled and the lowest empty state are means over any states that are degenerate with them. Those within 0.3 eV can differ, since a flatter band nearby can outweigh that state.", "These states are calculated without spin–orbit coupling, which would split I 5p.", "The remaining notes are on the crystal's structure and ground state.", "Nearly all the compounds of Fr from which the hull is built are copies of like elements' compounds, so a missing competing phase is likelier than usual.", "The gap of a halide in r²SCAN+rVV10 is typically 25 to 35% too narrow, by our tests.", "With spin–orbit coupling a gap in r²SCAN+rVV10 is usually too narrow, so it needn't be nearer the real one than the gap without."], "caution": "Some of these results are doubtful; see the notes after them.", "structure": {"cell": {"a": 10.877, "b": 4.644, "c": 11.529, "beta": 92.67}, "sites": [["Fr", "1a", 0, 0, 0], ["Fr", "1a", 0.4356, 0, 0.1598], ["Li", "1a", 0.1094, 0, 0.3712], ["Li", "1a", 0.4909, 0, 0.5435], ["Li", "1a", 0.8442, 0, 0.6387], ["Li", "1b", 0.2, 0.5, 0.6947], ["Li", "1b", 0.5651, 0.5, 0.8673], ["Li", "1b", 0.755, 0.5, 0.315], ["I", "1a", 0.2444, 0, 0.5759], ["I", "1a", 0.6225, 0, 0.7508], ["I", "1a", 0.8611, 0, 0.3993], ["I", "1b", 0.1528, 0.5, 0.246], ["I", "1b", 0.3157, 0.5, 0.909], ["I", "1b", 0.5337, 0.5, 0.4222], ["I", "1b", 0.715, 0.5, 0.0754], ["I", "1b", 0.9511, 0.5, 0.7268]], "relaxed_in": "r²SCAN+rVV10", "starting_structure": "a guess, made by putting other elements into another crystal's structure, with its cell estimated from like compounds, by learned potentials and a fit to DFT's volumes"}, "values": {"filled_shells": {"I 5p": {"electrons_per_atom": 5.7, "centre_eV": -1.08, "lower_mark_eV": -2.0, "upper_mark_eV": -0.3}}, "shares_within_0.3_eV_of_the_valence_band_top_percent": {"I 5p": 99, "the rest": 1}, "shares_within_0.3_eV_of_the_conduction_band_bottom_percent": {"I 5p": 3, "the rest": 97}, "shares_of_the_highest_filled_state_percent": {"I 5p": 99, "the rest": 1}, "shares_of_the_lowest_empty_state_percent": {"I 5p": 1, "the rest": 99}}, "ground_state": {"method": "r²SCAN+rVV10", "program": "our DFT code", "energy_above_hull_meV_per_atom": 8, "magnetic_order": "none"}, "notes_on_the_results": {"notes": ["The rest of the states lies in shells that aren't named, such as most elements' outer s, or in no orbital, as between the atoms. At the conduction-band bottom it is so large that the named shells are a poor description. Most metals' empty p shells aren't projected on, so their neighbours' counts and shares take in part of that weight."]}, "run_times": {"this_property": ["Our DFT code, r²SCAN+rVV10 single point with density of states (16 atoms, 54 k-points, 300-point k-mesh for the density of states): 2.6 min on 16 vCPUs (Intel Xeon)."]}}